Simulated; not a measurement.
{"formula": "Ba4Pt5P5", "space_group": "Cmcm", "property": "plasma frequency and Fermi velocity", "method": {"name": "r²SCAN", "program": "The DFT code and BoltzTraP2 26.3.1", "known_error": "In our tests on 28 metals, its plasma frequencies missed the measured ones by 13% in the median and were mostly too high, most of all in the magnets Fe and FeSn, at 1.7 and 2.6 times the measured."}, "notes": ["BoltzTraP2 interpolated the bands from 3204 irreducible k-points. The sums over the Fermi surface are at 300 K, without spin–orbit coupling. The plasma frequency is Drude's, unscreened. All electrons are taken to have one mean free path λ, which isn't calculated. Correlations that make electrons heavier are left out."], "structure": {"cell": {"a": 4.193, "b": 31.746, "c": 9.313}, "sites": [["Ba", "8f", 0, 0.1931, 0.0043], ["Ba", "8f", 0, 0.4214, -0.0016], ["Pt", "4a", 0, 0, 0], ["Pt", "4c", 0, 0.1173, 0.25], ["Pt", "4c", 0, 0.4995, 0.25], ["Pt", "4c", 0, 0.734, 0.25], ["Pt", "4c", 0, 0.8812, 0.25], ["P", "4c", 0, 0.0417, 0.25], ["P", "4c", 0, 0.2701, 0.25], ["P", "4c", 0, 0.3451, 0.25], ["P", "4c", 0, 0.6563, 0.25], ["P", "4c", 0, 0.957, 0.25]], "relaxed_in": "r²SCAN", "starting_structure": "a guess, made by putting other elements into a known structure and scaling its cell"}, "values": {"plasma_frequency_eV": 3.04, "rms_fermi_velocity_1e5_m_per_s": 4.77, "resistivity_times_mean_free_path_1e-16_ohm_m2": 27.7, "lowest_plasma_frequency_eV": 2.05, "highest_plasma_frequency_eV": 4.07, "resistivity_times_mean_free_path_along_best_axis_1e-16_ohm_m2": 16.0, "resistivity_times_mean_free_path_along_worst_axis_1e-16_ohm_m2": 47.3}, "ground_state": {"method": "r²SCAN", "program": "dft", "energy_above_hull_meV_per_atom": 123, "magnetic_order": "none"}, "notes_on_the_results": {"notes": ["The plasma frequency is 4.07 eV along a, 2.66 along b and 2.05 along c, with a root mean square of 3.04. On their own k-mesh, these sums have 0.34 states per eV and atom at the Fermi level.", "The resistivity times λ is 16.0 × 10⁻¹⁶ Ω m² along a, 40.3 along b and 47.3 along c, with a harmonic mean of 27.7."]}, "run_times": {"this_property": ["r²SCAN single point with band energies, 17 runs (28 atoms, 80 k-points): from 35 s (bands at 40 k-points) to 3.9 min (bands at 603 k-points) on 16 vCPUs (Intel Xeon), summing to 41 min.", "BoltzTraP2, band interpolation and Boltzmann transport, 5 runs (28 atoms, 10 bands): from 3 s (40 irreducible k-points) to 11 s (1,206 irreducible k-points) on 4 vCPUs (AMD EPYC), summing to 28 s.", "BoltzTraP2, band interpolation and Boltzmann transport (28 atoms, 10 bands, 3,204 irreducible k-points): 30 s on 32 vCPUs (AMD EPYC).", "Together these used 11 vCPU-hours."]}}